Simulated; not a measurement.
{"interface": "coincidence interface of W(110) with Al-terminated α-Al2O3(0001)", "series": ["Clean interfaces of W(110) with liners and caps", "Clean interfaces of conductors with Al-terminated α-Al2O3(0001)"], "method": "Plane-wave PAW r²SCAN, at 0 K, with a smooth cutoff centred on 540 eV. The cell is a slab of 149 atoms and 78 Å², with one interface, a dipole correction and 10 Å of vacuum (13 Å in its single points). Its outer faces are bare and free, since a second interface, or a face of the oxide that is held as cut, trades charge with the first across so thin an oxide. The wire, W, has its own lattice, and its partner is strained to fit. All atoms were relaxed with 3×3 k-points in the plane and 0.25 eV of Gaussian smearing. The works are from single points with 5×5 k-points and 0.2 eV, extrapolated to no smearing, each with a search for lower electronic states, magnetic ones included. A parted cell has 13 Å of vacuum at its cut and 10 Å between its outer faces, and was shaken and relaxed, with one atom of each slab held. No reconstruction of a bare face was searched for. r²SCAN+rVV10, PBEsol and RPBE are single points on those structures, scaled to their own volumes of W.", "search": "The learned potentials PET-MAD-XS and PET-MAD proposed forms of a slab, in four independent searches. They made 306 relaxations and 272 short anneals, over translations of one crystal and over the number of W atoms at the interface. DFT's low forms then had 52 anneals of 20 or 40 ps on another learned potential. Those forms include 5 from our other searches of this interface, which had the oxide's back face held as cut, or a thicker oxide. The orientation and the partner's termination were chosen, and not searched. The interface was kept sharp, so mixing and reaction weren't tried. r²SCAN relaxed 30 of the forms. The lowest (on the finer mesh, where several were close), or a more symmetric one within 0.03 eV of it, was given the wire's other layers, shaken and relaxed again. So were 2 rivals, and the choice was made again among those.", "known_errors": "The wire's thickness wasn't tested. A real liner is often amorphous, off its formula or mixed with the wire, and a small cell has no widely spaced misfit dislocations.", "lab_check": "This sort missed its lab check, of works of adhesion. Differences between pairs were off by 1.35 J/m², or 143% of their measured size. Ours was the weakest of the one to three interfaces that we calculated for a pair. Those are at 0 K, and their bare faces can be far more reactive than real ones, while most measurements were made hot.", "doubts": ["The partner is strained by up to 3.4%, which a thick film wouldn't be.", "Some of these results are doubtful; see the notes after them."], "works": {"about": "The work of adhesion parts the two materials, and leaves a perfect face of W, for which any atoms come from or go to its bulk. Where the interface had moved the partner's atoms far, its face was also relaxed as cut, and the lower one counts. The work of separation leaves each face with the atoms that it had at the interface, in the nearest minimum, which needn't be their lowest. The last work parts the wire itself, and leaves its 14 nearest atoms in the cell on the partner, in the nearest minimum. The cut just behind its first, partial layer wasn't tried, and may be weaker.", "work_of_adhesion_J_m2": {"r²SCAN": 1.47, "r²SCAN+rVV10": 1.91, "PBEsol": 1.59, "RPBE": 0.99}, "work_of_separation_J_m2": {"r²SCAN": 2.32, "r²SCAN+rVV10": 2.81, "PBEsol": 2.47, "RPBE": 1.72}, "work_of_parting_within_the_wire_J_m2": {"r²SCAN": 6.9, "r²SCAN+rVV10": 7.54, "PBEsol": 7.03, "RPBE": 6.07}, "weaker_cut_by_the_works_of_separation_and_of_parting": {"between the materials": ["r²SCAN", "r²SCAN+rVV10", "PBEsol", "RPBE"]}}, "r²SCAN": {"surface_cells_of_wire_and_partner": [11, 4], "angle_between_their_shortest_lattice_vectors_deg": 7.1, "wire_strain_percent": 0, "partner_principal_strains_percent": [3.0, -3.4], "wire_thickness_A": 13.1, "partner_thickness_A": 7.8, "wire_atoms_in_a_full_layer": 11, "wire_atoms_added_at_the_interface": 3, "wires_outer_layers": [{"atoms": 3, "spacing_from_the_partners_first_layer_A": 0.63}, {"atoms": 11, "spacing_from_the_partners_first_layer_A": 2.61}], "pairs_across_the_interface": {"W-Al": {"shortest_A": 2.77, "within_3.4_A": {"pairs_per_nm2": 29.4, "mean_A": 3.05}}, "W-O": {"shortest_A": 2.07, "within_2.74_A": {"pairs_per_nm2": 11.5, "mean_A": 2.19}}}, "thicknesses": "They're between each material's outermost atoms.", "layers": {"the wire's first layer": {"W": {"atoms": 3, "bader_charge_e": 0.62, "range_of_heights_A": 0.08}}, "the wire's second layer": {"W": {"atoms": 11, "bader_charge_e": -0.11, "range_of_heights_A": 0.06}}, "the partner's first layer": {"Al": {"atoms": 4, "bader_charge_e": 2.17, "range_of_heights_A": 0.28}}, "the wire's middle": {"W": {"atoms": 22, "bader_charge_e": 0.01}}, "the partner's middle": {"Al": {"atoms": 8, "bader_charge_e": 2.6}, "O": {"atoms": 24, "bader_charge_e": -1.73}}}, "work_functions_of_the_bare_faces_eV": {"wire": 4.87}, "sum_of_the_sizes_of_the_atoms_moments_muB": {"joined, with its bare outer faces": 0.0, "parted between the materials": 0.0, "parted within the wire": 1.9}, "with_more_or_fewer_of_the_wires_atoms": {"about": "These are on the relaxations' mesh, with atoms taken from or given to bulk W. The search's slabs have only about 8 Å of the wire, with a free face, and could slide and rebuild."}}, "structure": {"about": "The slab's repeat, relaxed in r²SCAN, in Å. The interface is at z = 15.65, with the wire below it, and x is the wire's [-111].", "cell": [[6.403, 5.175, 0.0], [-5.489, 7.762, 0.0], [0.0, 0.0, 31.31]], "atoms": ["W -0.977 10.616 3.024", "W -0.976 2.853 3.024", "W -1.893 5.442 3.024", "W -2.806 8.031 3.024", "W -0.062 8.029 3.024", "W 3.597 5.442 3.025", "W 1.768 2.856 3.025", "W 0.853 5.443 3.025", "W 2.681 8.028 3.026", "W 1.767 10.615 3.026", "W -0.061 0.263 3.026", "W 2.682 4.147 5.182", "W 1.767 6.736 5.182", "W 0.853 1.561 5.182", "W -1.892 9.322 5.183", "W 0.852 9.324 5.183", "W -0.063 11.911 5.183", "W 4.512 6.735 5.183", "W -2.806 4.146 5.183", "W -0.063 4.149 5.183", "W -0.978 6.736 5.183", "W -3.721 6.734 5.185", "W 1.768 2.852 7.429", "W 1.768 10.616 7.429", "W 0.850 5.440 7.432", "W 3.597 5.443 7.432", "W -0.062 8.029 7.433", "W 2.682 8.032 7.433", "W -2.807 8.029 7.434", "W -0.978 10.616 7.434", "W -0.976 2.855 7.434", "W -0.062 0.266 7.435", "W -1.893 5.442 7.436", "W -0.052 11.907 9.665", "W 4.510 6.733 9.666", "W -0.060 4.150 9.669", "W -1.894 9.319 9.669", "W -0.977 6.738 9.670", "W -2.810 4.149 9.670", "W 2.682 4.150 9.672", "W 1.763 6.737 9.672", "W 0.852 1.562 9.674", "W -3.717 6.731 9.678", "W 0.848 9.324 9.681", "W 3.612 5.435 11.881", "W -0.058 0.283 11.899", "W -0.996 10.621 11.902", "W 2.671 8.011 11.906", "W -0.986 2.858 11.911", "W 1.766 2.848 11.911", "W -1.881 5.436 11.913", "W -2.809 8.014 11.915", "W 0.854 5.459 11.917", "W -0.066 8.050 11.919", "W 1.766 10.619 11.937", "W 1.730 6.739 14.105", "W 4.497 6.723 14.116", "W 0.844 1.580 14.126", "W -2.871 4.080 14.129", "W 0.017 11.938 14.131", "W -3.689 6.761 14.134", "W -1.894 9.347 14.140", "W 2.691 4.203 14.143", "W 0.794 9.304 14.150", "W -0.024 4.184 14.159", "W -1.017 6.709 14.168", "W -1.326 11.020 16.077", "W -0.885 2.903 16.126", "W -1.968 5.239 16.161", "Al 2.350 8.633 16.569", "Al -0.963 8.230 16.769", "Al 0.861 12.799 16.806", "Al 1.648 4.468 16.848", "O 2.680 10.277 17.509", "O 0.688 8.546 17.537", "O 5.433 6.453 17.552", "O 0.998 2.909 17.613", "O -1.832 9.635 17.629", "O 2.894 7.352 17.645", "O 3.322 4.511 17.651", "O -4.001 7.838 17.652", "O -1.623 6.755 17.662", "O 0.134 11.325 17.684", "O 0.864 5.796 17.707", "O -1.232 4.042 17.816", "Al -3.454 9.366 18.452", "Al 3.900 6.135 18.473", "Al 1.171 10.066 18.545", "Al -0.604 5.542 18.669", "Al -3.133 6.658 18.834", "Al 1.482 7.218 18.842", "Al 4.199 3.403 18.989", "Al -0.356 2.798 19.000", "O -2.568 8.234 19.772", "O 2.001 8.873 19.777", "O 1.729 11.440 19.783", "O 4.761 5.002 19.787", "O 2.619 3.041 19.807", "O 0.642 1.474 19.817", "O 4.474 7.567 19.820", "O -0.264 9.868 19.821", "O -0.079 6.950 19.821", "O 2.498 5.972 19.824", "O -2.098 5.388 19.844", "O 0.183 4.354 19.900", "Al 3.610 8.989 20.633", "Al 0.883 12.852 20.653", "Al -0.965 8.326 20.662", "Al 1.808 4.458 20.698", "Al 2.046 1.685 21.101", "Al 3.880 6.230 21.111", "Al 1.132 10.074 21.128", "Al -0.708 5.562 21.188", "O -4.129 7.905 21.967", "O 0.278 11.480 21.980", "O 3.196 4.678 21.990", "O 0.443 8.553 21.990", "O -1.392 4.024 21.995", "O 3.018 7.603 22.000", "O -1.552 6.965 22.006", "O -1.858 9.553 22.014", "O 1.202 3.067 22.018", "O 2.714 10.200 22.020", "O 5.464 6.320 22.021", "O 0.891 5.681 22.055", "Al -3.099 6.647 23.009", "Al 4.225 3.414 23.009", "Al -0.351 2.765 23.018", "Al 1.479 7.292 23.022", "Al 6.351 5.162 23.261", "Al 3.604 9.035 23.266", "Al -0.967 8.393 23.274", "Al 1.780 4.516 23.297", "O -0.454 9.909 24.130", "O -2.285 5.379 24.132", "O 0.458 1.494 24.135", "O -4.564 6.518 24.141", "O -1.817 2.637 24.155", "O 2.295 6.028 24.155", "O 4.843 4.819 24.158", "O -2.484 8.058 24.160", "O 2.764 3.285 24.161", "O 0.008 7.165 24.165", "O 2.094 8.703 24.169", "O 0.263 4.176 24.183", "Al 2.119 1.727 24.282", "Al 1.207 10.133 24.296", "Al 3.958 6.250 24.296", "Al -0.627 5.605 24.330"]}, "notes_on_the_results": {"doubts": ["For the cell that is parted in the wire the DFT code warned of lost_moment (in PBEsol and RPBE)."]}, "run_times": ["r²SCAN relaxation of a bulk crystal, in the DFT code, 2 runs (2 to 30 atoms): 7 to 15 s each on 8 vCPUs (AMD EPYC).", "search for the interface's forms with the learned potentials PET-MAD-XS and PET-MAD, 4 runs (124 atoms): 1,294 to 1,914 s each on 16 vCPUs (AMD EPYC).", "r²SCAN relaxation, in the DFT code, 36 runs (124 to 150 atoms): 79 to 1,140 s each on 32 vCPUs (AMD EPYC, AMD EPYC 9755, Intel Xeon).", "anneals by molecular dynamics, and relaxations with a learned potential, and not DFT, 8 runs (126 to 128 atoms): 108 to 1,082 s each on one shared H100.", "r²SCAN relaxation, in the DFT code, 2 runs (126 to 127 atoms): 14 to 20 s each on one H100.", "r²SCAN single point, in the DFT code, 2 runs (146 to 149 atoms): 61 to 75 s each on one H100.", "r²SCAN+rVV10 relaxation of a bulk crystal, in the DFT code (2 atoms): 10 s on 8 vCPUs (AMD EPYC).", "r²SCAN+rVV10 single point, in the DFT code (149 atoms): 59 s on one H100.", "PBEsol relaxation of a bulk crystal, in the DFT code (2 atoms): 9 s on 8 vCPUs (AMD EPYC).", "PBEsol single point, in the DFT code (149 atoms): 46 s on one H100.", "RPBE relaxation of a bulk crystal, in the DFT code (2 atoms): 8 s on 8 vCPUs (AMD EPYC).", "RPBE single point, in the DFT code (149 atoms): 46 s on one H100.", "r²SCAN single point, in the DFT code, 4 runs (146 to 149 atoms): 1,426 to 5,337 s each on 32 vCPUs (Intel Xeon).", "r²SCAN+rVV10 single point, in the DFT code, 4 runs (146 to 149 atoms): 1,060 to 3,393 s each on 32 vCPUs (AMD EPYC, Intel Xeon).", "PBEsol single point, in the DFT code, 4 runs (146 to 149 atoms): 462 to 2,641 s each on 32 vCPUs (AMD EPYC, Intel Xeon).", "RPBE single point, in the DFT code, 3 runs (146 to 149 atoms): 437 to 783 s each on 32 vCPUs (AMD EPYC, Intel Xeon).", "RPBE single point, in the DFT code, in which at least one calculation stopped for want of memory (149 atoms): 5,575 s on 32 vCPUs (Intel Xeon).", "RPBE single point, in the DFT code (149 atoms): 1,594 s on 60 vCPUs (Intel Xeon)."]}